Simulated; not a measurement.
{"property": "segregation of a dopant, solute or vacancy to a planar fault", "host": "ZnO", "host_structure": "wurtzite", "fault": "prismatic stacking fault on (1 1 -2 0), with a shift of 1/2[1 -1 0 1]", "guest": "Sc on a site of Zn, at a charge of +1", "series": ["Guests on sites of Zn at the prismatic stacking fault on (1 1 -2 0), with a shift of 1/2[1 -1 0 1] in wurtzite ZnO"], "definition": "A segregation energy is that of the cell with the guest at a site, less that with it at the reference, 12.2 Å from the fault's middle. A negative one means that the fault binds the guest. The cell has a uniform background of opposite charge, and no free carriers. The record is for this charge alone, which needn't be the stable one.", "method": "r²SCAN, with plane waves and PAW, in a fixed periodic cell of 240 sites, in which the faults lie 24 Å apart and the guest 10.4 Å from its images. The learned potential PET-MAD, which knows no charge, relaxed 24 starts, with the guest or its neighbours pushed off each site. r²SCAN relaxed every atom, from each ideal site, shaken and without symmetry. The plane waves faded out smoothly about a cutoff of 540 eV, with Gaussian smearing of 0.01 eV, and energies are taken to zero width. The k-mesh was 2×2×1, shifted off Γ. The DFT code's search for lower electronic states ran on each final structure, and included magnetic ones. HSE06 and PBEsol repeated the main sites as single points on r²SCAN's structures, at 510 and 510 eV. The structures were scaled by 0.999 for PBEsol, which brings the pure host to that functional's own volume. There is no spin–orbit coupling, and no vibration or temperature. Neighbours are listed out to 2.40 Å, or to 1.22 times the nearest one's distance if that is more.", "known_errors": "No segregation energy has been checked against a measurement. Wider or longer cells moved ten guests' energies by 0.003 eV (3%) on average, and at most by 0.019. A search with about three times the starts, and harder shakes, changed one of 32 cases drawn at random by over 0.01 eV: an interstitial H, by 0.08. None of those guests had a lone pair.", "segregation_energy_on_the_site_nearest_the_fault's_middle_eV": {"r2SCAN": 0.007, "HSE06": 0.011, "PBEsol": 0.001}, "agreement": "A method is within 0.01 of zero, so the sign is unsure. They span 0.01, or 158% of their mean size.", "lowest_site_near_the_fault": {"height_ang": 2.52, "segregation_energy_eV": {"r2SCAN": -0.052, "HSE06": -0.049, "PBEsol": -0.051}}, "sites": [{"height_ang": 0.93, "segregation_energy_eV": {"r2SCAN": 0.007, "HSE06": 0.011, "PBEsol": 0.001}, "r2SCAN": {"without_the_guest": {"neighbours_ang": "1 O at 1.932, 1 O at 1.970, 1 O at 1.975, 1 O at 2.062", "bader_charge_e": 1.28}, "neighbours_ang": "1 O at 1.983, 2 O at 1.993, 1 O at 2.020", "move_off_the_site_ang": 0.02, "bader_charge_e": 2.03, "gap_on_a_mesh_that_misses_the_band_edges_eV": 2.0}}, {"height_ang": 2.52, "segregation_energy_eV": {"r2SCAN": -0.052, "HSE06": -0.049, "PBEsol": -0.051}, "r2SCAN": {"without_the_guest": {"neighbours_ang": "1 O at 1.936, 1 O at 1.971, 2 O at 1.976", "bader_charge_e": 1.3}, "neighbours_ang": "1 O at 1.951, 2 O at 1.994, 1 O at 2.002", "move_off_the_site_ang": 0.01, "bader_charge_e": 2.03, "gap_on_a_mesh_that_misses_the_band_edges_eV": 1.99}}, {"height_ang": 4.15, "segregation_energy_eV": {"r2SCAN": 0.009}, "r2SCAN": {"without_the_guest": {"neighbours_ang": "2 O at 1.970, 2 O at 1.975", "bader_charge_e": 1.29}, "neighbours_ang": "2 O at 1.986, 1 O at 1.991, 1 O at 1.997", "move_off_the_site_ang": 0.0, "bader_charge_e": 2.03, "gap_on_a_mesh_that_misses_the_band_edges_eV": 1.98}}, {"height_ang": -5.77, "segregation_energy_eV": {"r2SCAN": -0.001}, "r2SCAN": {"without_the_guest": {"neighbours_ang": "3 O at 1.970, 1 O at 1.979", "bader_charge_e": 1.29}, "neighbours_ang": "3 O at 1.987, 1 O at 2.000", "move_off_the_site_ang": 0.01, "bader_charge_e": 2.03, "gap_on_a_mesh_that_misses_the_band_edges_eV": 1.96}}, {"height_ang": 10.62, "segregation_energy_eV": {"r2SCAN": 0.0}, "r2SCAN": {"without_the_guest": {"neighbours_ang": "3 O at 1.971, 1 O at 1.979", "bader_charge_e": 1.29}, "neighbours_ang": "3 O at 1.987, 1 O at 1.999", "move_off_the_site_ang": 0.01, "bader_charge_e": 2.03, "gap_on_a_mesh_that_misses_the_band_edges_eV": 1.92}}, {"height_ang": 12.24, "role": "the reference", "stands_at_eV": 0.0, "r2SCAN": {"without_the_guest": {"neighbours_ang": "3 O at 1.971, 1 O at 1.979", "bader_charge_e": 1.29}, "neighbours_ang": "3 O at 1.987, 1 O at 1.999", "move_off_the_site_ang": 0.01, "bader_charge_e": 2.03, "gap_on_a_mesh_that_misses_the_band_edges_eV": 1.92}}], "clean_fault_r2SCAN": {"energy_mJ_per_m2": 522, "expansion_along_the_normal_ang": 0.215, "volume_for_each_site_ang3": 11.92}, "perfect_crystal_r2SCAN": {"space_group": "P6_3mc (186)", "unstrained_cell_to_which_the_indices_refer": {"a_ang": 3.236, "b_ang": 3.236, "c_ang": 5.212, "alpha": 90.0, "beta": 90.0, "gamma": 120.0}, "bulk_modulus_at_fixed_shape_and_sites_GPa": 150, "unstrained_gap_eV": 1.26}, "structures_r2SCAN": {"about": "The atoms are those nearest the guest, in Å from it, with z along the fault's normal.", "cell_ang": [[10.423, 0.0, 0.0], [0.0, 11.208, 0.0], [-2.606, 0.0, 24.482]], "at_a_height_of_0.93_ang": ["Sc 0.000 0.000 0.000", "O -1.983 0.027 0.003", "O 0.606 0.906 1.666", "O 0.609 0.022 -1.899", "O 0.569 -1.938 0.011", "Zn -0.041 -1.997 -1.921", "O 3.122 0.014 0.004", "Zn 2.610 0.922 1.658", "Zn 2.616 -0.029 -1.917", "Zn -0.045 2.798 1.648", "Zn 2.600 -1.982 0.006", "Zn -2.695 0.906 1.625", "Zn -2.689 -0.035 -1.896", "Zn -0.053 -0.055 3.299", "Zn -0.054 -2.895 1.631", "Zn -2.686 -1.994 -0.003", "O -2.002 -1.969 -1.848", "O 0.604 3.571 -0.007", "Zn -0.046 0.907 -3.524"], "at_the_reference": ["Sc 0.000 0.000 0.000", "O 0.600 0.947 1.640", "O 0.600 0.947 -1.641", "O 0.598 -1.896 0.000", "O -1.999 0.005 0.000", "O 3.121 0.005 0.000", "Zn 2.620 -1.909 0.000", "Zn 2.621 0.961 1.662", "Zn 2.621 0.960 -1.662", "Zn -2.685 -1.892 0.000", "Zn -2.684 0.953 1.647", "Zn -2.684 0.953 -1.647", "Zn -0.035 -2.850 -1.655", "Zn -0.035 2.853 -1.651", "Zn -0.035 -2.850 1.655", "Zn -0.036 2.853 1.650", "Zn -0.031 -0.001 3.303", "Zn -0.031 -0.002 -3.303"]}, "run_times": ["r²SCAN relaxation of the perfect crystal, in the DFT code (4 atoms): 13 s on 8 vCPUs (AMD EPYC).", "a search of a boundary's structures on the learned potential PET-MAD (60 atoms): 88 s on 16 vCPUs (AMD EPYC).", "r²SCAN relaxation of a fault, with single points of it and of the perfect crystal, in the DFT code (60 atoms): 965 s on 16 vCPUs (Intel Xeon).", "a search of a guest's sites and forms on the learned potential PET-MAD (240 atoms): 139 s on 16 vCPUs (AMD EPYC).", "r²SCAN runs of the wide cell without a guest, in the DFT code, 2 runs (240 atoms): 21 to 194 s each on 16 vCPUs (AMD EPYC).", "r²SCAN relaxation and single point of a guest at one site, in the DFT code, 6 runs (240 atoms): 445 to 1,827 s each on 16 vCPUs (AMD EPYC, Intel Xeon).", "HSE06 single points on r²SCAN's structures, in the DFT code (240 atoms): 3,708 s on 32 vCPUs (AMD EPYC 9755).", "PBEsol search for the perfect crystal's volume, in the DFT code (4 atoms): 4 s on 8 vCPUs (AMD EPYC).", "PBEsol single points on r²SCAN's structures, in the DFT code, 3 runs (240 atoms): 228 to 1,316 s each on 16 vCPUs (Intel Xeon, Intel Xeon 6975P-C)."]}